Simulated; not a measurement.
{"material": "Pnma SrHfO₃(001) on P31c Si₃N₄(10-10)", "family": "junctions of semiconductors and insulators", "design": {"substrate": "Si3N4 P31c", "film": "SrHfO3", "fit": 1}, "method": "One abrupt interface between two stoichiometric slabs in vacuum, at 0 K, with the film strained to the substrate. Indices are on the axes of each space group's standard setting. Each crystal was relaxed beforehand in r²SCAN+rVV10 in VASP. The learned potential PET-MAD ranked its faces and endings, and with D3 chose the arrangement, and but for magnetic metals and some other magnets set the film's thinning and inner displacements and each slab's far face, which DFT holds as they are. r²SCAN+rVV10 in our DFT code (PAW, 480 eV, dipole correction) relaxed up to 6 Å on each side of the interface, and the same atoms of each slab alone, for up to three pairs of endings. The values are those of the pair with the highest work of separation less the cost of its two cuts, which is the potential's less what the bare slabs gain in DFT. Band edges are those of the unstrained bulk crystals in HSE06, plus any spin–orbit shift from r²SCAN in VASP, lined up by the atoms' potentials in each slab's middle, and followed to the interface along any field there.", "check_against_measurements": {"summary": "The valence offsets were compared with published measurements on 103 pairs, whatever face was measured, and the conduction offsets on 40, many of them derived from measured gaps. They were 0.91 and 0.93 eV off (root mean square). Half of the valence offsets were within 0.38 eV, but 19 missed by over 1 eV, and the worst by 3.9 eV. Sorted afterwards, those with a face that is said to be made neutral by a partly filled plane, or with a warning of a field, did no better than predicting no change, and those with a gap of over 6 eV were about 1.2 eV off. The work and the dipole are unchecked. About a fifth of the library was added after this comparison: most of its magnets, ordered alloys and semimetals, every crystal of over 24 atoms, and those with Pr, Nd or a noble gas.", "properties": {"valence offset": {"bar": "missed, with a mean error in a change of 0.92 eV, against a bar of 0.35 and 1.76 for predicting no change", "least_change_taken_as_resolved": "0.95 eV"}, "conduction offset": {"bar": "missed, with a mean error in a change of 0.70 eV, against a bar of 0.35 and 1.42 for predicting no change", "least_change_taken_as_resolved": "0.95 eV"}}}, "warnings": ["Only those faces of Si₃N₄ that have small cells were tried, so it may have one of lower energy.", "Nothing tests how far the two crystals would react in time, or whether this interface could be grown. Other faces, endings or oxygen contents can give very different values."], "caution": "Some of these results are doubtful; see the notes after them.", "substrate": {"formula": "Si3N4", "space_group": "P31c", "lattice_lengths_A": [7.744, 7.744, 5.614], "face": "(10-10)", "cells_in_the_ending": 1, "outer_planes_before_relaxing": "N₂, Si₂N at 0.5 Å, Si at 1.1 Å, Si at 1.7 Å (the cut goes through a plane of N₄, and leaves it partly filled, with N₂)", "on_the_relaxed_bare_face": "each element's outermost atom lies at a depth of 0.0 Å for N and 0.7 Å for Si", "hse06_gap_eV": 6.14, "r2scan_rvv10_gap_without_spin_orbit_coupling_eV": 5.31, "spin_orbit_coupling_included": false, "bare_ionisation_energy_eV": 8.44, "bare_electron_affinity_eV": 2.3}, "film": {"formula": "SrHfO3", "space_group": "Pnma", "lattice_lengths_A": [5.779, 8.146, 5.761], "face": "(001)", "cells_in_the_ending": 1, "outer_planes_before_relaxing": "O₂, O at 0.9 Å, Sr₂Hf₂ at 1.3 Å, O at 1.7 Å", "on_the_relaxed_bare_face": "each element's outermost atom lies at a depth of 0.0 Å for O, 0.9 Å for Sr and 1.0 Å for Hf", "note": "The lattice lengths are the unstrained crystal's, and the bare levels the strained film's.", "hse06_gap_eV": 5.74, "r2scan_rvv10_gap_without_spin_orbit_coupling_eV": 4.77, "spin_orbit_coupling_included": true, "bare_ionisation_energy_eV": 7.69, "bare_electron_affinity_eV": 1.95}, "fit": "1 cell of SrHfO₃(001) on 1 of Si₃N₄(10-10), with [100] along [0001], in 43.5 Å² and 154 atoms; the film is strained by −2.9% and −4.9% in the plane and +2.7% along its normal", "values": {"valence_offset_eV": -2.37, "conduction_offset_eV": -2.77, "work_of_separation_J_per_m2": 3.56, "shortest_distance_across_A": 1.66, "interface_dipole_eV": -3.12, "alignment": "staggered (type II), with the lower conduction edge in SrHfO₃ and the higher valence edge in Si₃N₄"}, "standard_errors": {}, "definitions": {"valence_offset_eV": "The film's valence edge less the substrate's.", "conduction_offset_eV": "The film's conduction edge less the substrate's.", "work_of_separation_J_per_m2": "The energy to part the interface into two relaxed slabs, with the film still strained.", "shortest_distance_across_A": "The shortest distance between an atom of the substrate and one of the film.", "interface_dipole_eV": "How far joining raises the film's levels against the substrate's, from where a common vacuum level puts them."}, "search": ["the learned potential PET-MAD, with D3's dispersion, relaxed 96 placings of 4 pairs of endings, and has a work of separation of 3.61 J/m² for this one", "Si₃N₄ ends, before relaxing and in one cell of its face, in N₂, Si₂N at 0.5 Å, Si at 1.1 Å, Si at 1.7 Å (the cut goes through a plane of N₄, and leaves it partly filled, with N₂)", "SrHfO₃ ends, before relaxing and in one cell of its face, in O₂, O at 0.9 Å, Sr₂Hf₂ at 1.3 Å, O at 1.7 Å"], "other_endings": ["in the same DFT with SrHfO₃ ending in O, O at 0.4 Å, O at 1.2 Å, Sr₂Hf₂ at 1.6 Å (the cut goes through a plane of O₂, and leaves it partly filled, with O), which ranks 0.43 J/m² behind: valence offset −1.51 eV, conduction offset −1.91 eV, dipole −2.27 eV and work of separation 3.35 J/m², with a bare ionisation energy of 7.68 eV for SrHfO₃ and O–Si nearest across (its joined cell's furthest atom, of O, moved 2.20 Å; less sure, for a rearranged joined cell and a rearranged bare slab)", "in the same DFT with Si₃N₄ ending in Si, SiN at 0.7 Å, N₄ at 1.2 Å, Si at 1.7 Å (the cut goes through a plane of Si₂, and leaves it partly filled, with Si), which ranks 1.04 J/m² behind: valence offset −0.54 eV, conduction offset −0.94 eV, dipole +0.49 eV and work of separation 2.29 J/m², with a bare ionisation energy of 6.66 eV for Si₃N₄ and O–Si nearest across (its joined cell's furthest atom, of Si, moved 0.86 Å; less sure, for states deep in a bare slab's gap)"], "bonding": "shortest distance across 1.66 Å (O–Si, the film's atom first); contacts within 1.17 times their covalent radii and 0.7 Å of both atoms' shortest: O–Si 6.9 per nm² at 1.66–1.77 Å, Hf–N 4.6 per nm² at 2.07–2.13 Å, Sr–N 6.9 per nm² at 2.28–2.67 Å, Sr–Si 2.3 per nm² at 3.16 Å", "structure": {"cell_A": [[5.614, 0.0, 0.0], [0.0, 7.744, 0.0], [0.0, 0.0, 53.76]], "symbols": "N N N Si Si Si Si N N N N N Si Si Si Si N N N N N Si Si Si Si N N N N N N Si Si Si Si N N N N N Si Si Si Si N N N N N Si Si Si Si N N N N N N Si Si Si Si N N N N N Si Si Si Si N N N N N Si Si Si Si N N N O O O Sr Hf Hf Sr O O O O O O Sr Hf Hf Sr O O O O O O Sr Hf Hf Sr O O O O O O Sr Hf Hf Sr O O O O O O Sr Hf Hf Sr O O O O O O Sr Hf Hf Sr O O O O O O Sr Hf Hf Sr O O O", "substrate_atoms": 84, "positions_from_the_learned_potential_A": [[2.78, 3.97, 7.18], [0.84, 6.24, 6.6], [1.52, 1.29, 6.79], [0.68, 0.01, 7.29], [1.84, 5.33, 7.48], [1.75, 2.57, 7.79], [4.16, 3.57, 8.45], [0.14, 2.8, 8.69], [3.02, 2.41, 8.99], [5.45, 0.0, 8.84], [1.54, 5.55, 9.16], [4.27, 5.07, 9.36], [5.6, 6.18, 9.61], [5.58, 1.43, 9.88], [2.8, 5.23, 10.28], [2.79, 2.24, 10.64], [1.44, 1.18, 10.85], [4.35, 1.65, 11.14], [2.49, 3.85, 11.25], [0.18, 6.54, 11.3], [2.99, 6.52, 11.39], [1.59, 7.45, 11.76], [4.45, 6.43, 12.34], [4.45, 1.63, 12.89], [2.81, 4.09, 12.91], [4.34, 4.9, 13.16], [3.02, 2.45, 13.44], [1.64, 7.74, 13.46], [4.45, 7.74, 13.46], [0.22, 2.45, 13.48], [1.53, 4.9, 13.77], [5.61, 4.09, 14.01], [1.64, 1.63, 14.04], [1.64, 6.43, 14.58], [4.45, 7.43, 15.16], [0.22, 6.5, 15.58], [3.02, 6.54, 15.6], [5.3, 3.87, 15.7], [1.53, 1.69, 15.77], [4.34, 1.16, 16.08], [5.61, 2.3, 16.35], [5.61, 5.22, 16.73], [2.81, 1.35, 16.9], [2.81, 6.17, 17.28], [1.53, 5.03, 17.55], [4.34, 5.56, 17.86], [2.49, 7.74, 17.93], [0.22, 2.66, 18.04], [3.02, 2.63, 18.06], [1.64, 3.56, 18.47], [4.45, 2.56, 19.05], [4.45, 5.5, 19.59], [2.81, 0.22, 19.62], [4.34, 1.03, 19.86], [3.02, 6.32, 20.15], [1.64, 3.87, 20.17], [4.45, 3.87, 20.17], [0.22, 6.32, 20.19], [1.53, 1.03, 20.48], [5.61, 0.22, 20.72], [1.64, 5.5, 20.75], [1.67, 2.56, 21.29], [4.45, 3.55, 21.88], [0.24, 2.64, 22.27], [3.05, 2.63, 22.31], [5.28, 0.01, 22.4], [1.51, 5.59, 22.46], [4.32, 5.04, 22.77], [5.6, 6.18, 23.06], [0.05, 1.35, 23.42], [2.78, 5.26, 23.57], [2.82, 2.29, 24.03], [1.54, 1.12, 24.27], [4.43, 1.75, 24.54], [2.43, 3.9, 24.54], [0.18, 6.5, 24.76], [2.97, 6.51, 24.76], [1.58, 7.42, 25.25], [4.38, 6.38, 25.75], [4.32, 1.58, 26.24], [2.78, 3.97, 26.2], [4.19, 4.91, 26.67], [2.91, 2.35, 26.54], [4.31, 7.7, 26.82], [3.68, 0.31, 47.16], [3.68, 4.13, 47.16], [0.3, 6.09, 46.79], [2.63, 2.22, 46.23], [5.35, 4.23, 46.2], [5.35, 0.21, 46.2], [2.66, 6.09, 46.24], [0.18, 2.22, 46.29], [1.44, 0.11, 44.79], [1.45, 4.32, 44.79], [4.38, 7.66, 44.51], [4.38, 4.5, 44.51], [3.04, 2.21, 43.77], [0.1, 6.09, 43.2], [2.77, 4.14, 43.24], [2.77, 0.29, 43.24], [5.53, 2.22, 43.28], [2.72, 6.09, 42.74], [1.27, 0.62, 41.86], [1.27, 3.81, 41.86], [4.08, 0.62, 41.62], [4.08, 3.81, 41.62], [5.54, 6.09, 40.78], [2.7, 2.21, 40.28], [5.6, 4.15, 40.26], [5.6, 0.28, 40.26], [2.89, 6.09, 40.25], [0.06, 2.21, 39.75], [1.52, 7.69, 38.9], [1.52, 4.49, 38.9], [4.32, 7.68, 38.66], [4.32, 4.49, 38.66], [2.86, 2.21, 37.82], [0.09, 6.09, 37.32], [2.8, 4.15, 37.3], [2.8, 0.28, 37.3], [5.51, 2.21, 37.29], [2.73, 6.09, 36.79], [1.27, 0.62, 35.94], [1.27, 3.81, 35.94], [4.08, 0.62, 35.7], [4.08, 3.81, 35.7], [5.54, 6.09, 34.86], [2.7, 2.21, 34.36], [5.6, 4.15, 34.34], [5.6, 0.28, 34.34], [2.89, 6.09, 34.33], [0.06, 2.21, 33.83], [1.52, 7.69, 32.98], [1.52, 4.49, 32.98], [4.32, 7.66, 32.76], [4.31, 4.47, 32.73], [2.86, 2.22, 31.85], [0.06, 6.06, 31.35], [2.77, 4.17, 31.38], [2.82, 0.26, 31.43], [5.51, 2.24, 31.37], [2.71, 6.1, 30.88], [1.32, 0.59, 29.98], [1.2, 3.82, 30.02], [4.19, 0.59, 29.84], [4.11, 3.88, 29.76], [5.59, 6.09, 28.91], [2.65, 2.23, 28.81], [5.51, 4.21, 28.21], [0.05, 0.24, 28.37], [2.82, 6.23, 28.47], [5.41, 2.19, 27.48], [1.48, 7.6, 26.89], [1.61, 4.52, 27.23]], "relaxed_positions_A": [[2.78, 3.97, 7.18], [0.84, 6.24, 6.6], [1.52, 1.29, 6.79], [0.68, 0.01, 7.29], [1.84, 5.33, 7.48], [1.75, 2.57, 7.79], [4.16, 3.57, 8.45], [0.14, 2.8, 8.69], [3.02, 2.41, 8.99], [5.45, 0.0, 8.84], [1.54, 5.55, 9.16], [4.27, 5.07, 9.36], [5.6, 6.18, 9.61], [5.58, 1.43, 9.88], [2.8, 5.23, 10.28], [2.79, 2.24, 10.64], [1.44, 1.18, 10.85], [4.35, 1.65, 11.14], [2.49, 3.85, 11.25], [0.18, 6.54, 11.3], [2.99, 6.52, 11.39], [1.59, 7.45, 11.76], [4.45, 6.43, 12.34], [4.45, 1.63, 12.89], [2.81, 4.09, 12.91], [4.34, 4.9, 13.16], [3.02, 2.45, 13.44], [1.64, 7.74, 13.46], [4.45, 7.74, 13.46], [0.22, 2.45, 13.48], [1.53, 4.9, 13.77], [5.61, 4.09, 14.01], [1.64, 1.63, 14.04], [1.64, 6.43, 14.58], [4.45, 7.43, 15.16], [0.22, 6.5, 15.58], [3.02, 6.54, 15.6], [5.3, 3.87, 15.7], [1.53, 1.69, 15.77], [4.34, 1.16, 16.08], [5.61, 2.3, 16.35], [5.61, 5.22, 16.73], [2.81, 1.35, 16.9], [2.81, 6.17, 17.28], [1.53, 5.03, 17.55], [4.34, 5.56, 17.86], [2.49, 7.74, 17.93], [0.22, 2.66, 18.04], [3.02, 2.63, 18.06], [1.64, 3.56, 18.47], [4.45, 2.56, 19.05], [4.45, 5.5, 19.59], [2.81, 0.22, 19.62], [4.34, 1.03, 19.86], [3.02, 6.32, 20.15], [1.64, 3.87, 20.17], [4.45, 3.87, 20.17], [0.22, 6.32, 20.19], [1.53, 1.03, 20.48], [5.61, 0.22, 20.72], [1.64, 5.5, 20.75], [1.66, 2.56, 21.29], [4.45, 3.55, 21.88], [0.24, 2.64, 22.28], [3.04, 2.63, 22.32], [5.3, 0.01, 22.41], [1.51, 5.58, 22.47], [4.32, 5.04, 22.78], [5.6, 6.18, 23.07], [0.05, 1.35, 23.43], [2.78, 5.26, 23.58], [2.82, 2.29, 24.03], [1.54, 1.13, 24.29], [4.43, 1.74, 24.56], [2.44, 3.9, 24.57], [0.18, 6.5, 24.78], [2.97, 6.5, 24.78], [1.58, 7.42, 25.26], [4.38, 6.38, 25.76], [4.32, 1.57, 26.26], [2.79, 3.97, 26.23], [4.19, 4.92, 26.71], [2.92, 2.36, 26.58], [4.32, 7.7, 26.84], [3.68, 0.31, 47.19], [3.68, 4.13, 47.19], [0.3, 6.09, 46.82], [2.62, 2.22, 46.26], [5.34, 4.22, 46.23], [5.34, 0.21, 46.23], [2.66, 6.09, 46.27], [0.17, 2.22, 46.32], [1.44, 0.11, 44.82], [1.44, 4.32, 44.82], [4.37, 7.66, 44.54], [4.38, 4.5, 44.54], [3.04, 2.21, 43.8], [0.1, 6.09, 43.23], [2.77, 4.13, 43.26], [2.76, 0.29, 43.26], [5.53, 2.21, 43.31], [2.72, 6.09, 42.77], [1.27, 0.61, 41.89], [1.27, 3.81, 41.89], [4.07, 0.61, 41.65], [4.07, 3.81, 41.65], [5.53, 6.08, 40.8], [2.69, 2.21, 40.31], [5.6, 4.15, 40.29], [5.6, 0.28, 40.29], [2.89, 6.09, 40.27], [0.05, 2.21, 39.77], [1.51, 7.68, 38.93], [1.51, 4.48, 38.93], [4.32, 7.68, 38.69], [4.32, 4.49, 38.69], [2.86, 2.21, 37.85], [0.08, 6.08, 37.35], [2.79, 4.15, 37.33], [2.79, 0.28, 37.33], [5.5, 2.21, 37.31], [2.73, 6.08, 36.81], [1.27, 0.61, 35.97], [1.27, 3.81, 35.97], [4.07, 0.61, 35.73], [4.07, 3.81, 35.73], [5.53, 6.08, 34.89], [2.69, 2.21, 34.39], [5.6, 4.15, 34.37], [5.6, 0.28, 34.37], [2.89, 6.09, 34.35], [0.05, 2.21, 33.85], [1.51, 7.68, 33.01], [1.51, 4.48, 33.01], [4.31, 7.66, 32.8], [4.3, 4.48, 32.78], [2.85, 2.22, 31.89], [0.06, 6.06, 31.36], [2.77, 4.17, 31.4], [2.82, 0.26, 31.46], [5.51, 2.23, 31.4], [2.7, 6.1, 30.92], [1.32, 0.59, 30.02], [1.21, 3.82, 30.05], [4.19, 0.58, 29.89], [4.12, 3.88, 29.8], [5.6, 6.09, 28.92], [2.65, 2.22, 28.84], [5.51, 4.21, 28.23], [0.05, 0.24, 28.39], [2.82, 6.23, 28.5], [5.41, 2.19, 27.52], [1.48, 7.6, 26.92], [1.62, 4.51, 27.27]], "largest_force_eV_per_A": 0.022}, "notes_on_the_results": {"warnings": ["Si₃N₄'s bare levels, and so the dipole, are those of its partly filled plane, and may be far from a real surface's. So may the line-up, where the crystals hardly bond.", "In the slab of SrHfO₃, the elements' potentials have shifted from the bulk's by amounts that differ by 0.37 eV, and their mean places its edges.", "Alone, the slab of Si₃N₄ has rearranged, moving an atom of N by 1.2 Å. Its bare levels are that slab's, and the work is measured against it."]}, "run_times": ["structure search with the learned potential PET-MAD and D3 (154 atoms): 1,060 s on 16 vCPUs (AMD EPYC).", "r²SCAN+rVV10 potentials and edges of a bulk crystal in our DFT code, 2 runs (20 to 28 atoms): 8 to 13 s each on 16 vCPUs (AMD EPYC).", "HSE06 band edges of a bulk crystal in our DFT code (28 atoms): 12 s on 16 vCPUs (AMD EPYC).", "HSE06 band edges of a bulk crystal in our DFT code (20 atoms): 32 s on 60 vCPUs (AMD EPYC).", "r²SCAN+rVV10 relaxation of a slab in our DFT code, 7 runs (70 to 154 atoms): 43 to 351 s each on 16 vCPUs (AMD EPYC, Intel Xeon).", "r²SCAN+rVV10 single point of a slab in our DFT code, 7 runs (70 to 154 atoms): 25 to 255 s each on 16 vCPUs (AMD EPYC, Intel Xeon)."]}